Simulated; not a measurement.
{"reaction": "SiH3N(CH3)2 + HI → SiH3I + HN(CH3)2", "what": "Protolysis in the gas: the I of HI takes the place of N(CH3)2 on Si, and that leaves with its H.", "about": "One reaction of two uncharged molecules in the gas. The first is a precursor for atomic layer or chemical vapour deposition, a fragment of one or the product of its earlier exchanges, and the other a co-reactant, etchant, by-product or radical that it may meet. Such reactions run where doses overlap, and are only analogues of those on a surface. The reaction was listed by rule, so the same pair may react faster in another way, and its molecules may never have been made. Each is taken as a monomer, though some, such as BH3 and many of Al's, dimerise. Formulas show which atoms are joined, and no multiple bonds.", "method": {"program": "PySCF 2.15.1, in Gaussian basis sets with density fitting. Elements beyond Kr have scalar-relativistic core potentials, and lighter ones no relativity.", "search": "The learned potential OrbMol-v2 searched each molecule's shapes, conformers and spins. It sought the path from random guesses with the bonds half made, and by drawing the free molecules together, and followed each saddle down on both sides. Isomers of one complex are taken to interconvert freely.", "structures": "The lowest few forms of each molecule and the lowest path's saddles were relaxed in ωB97X-D3(BJ), in def2-TZVP with def2-SVP on C and H. So were that path's intermediates, and the reactants' complex and the deepest one where the potential binds them by over 34 kJ/mol, in one whole spin. That functional also gave the harmonic vibrations (by finite differences), the dipoles, the Mayer bond orders and the Hirshfeld charges, whose free atoms are spherical, spin-restricted Hartree–Fock ones.", "energies": "Single points on those structures in def2-TZVPD, with no counterpoise correction. ωB97M-V is the main method, and each molecule has the spin that is lowest in it. Open shells are unrestricted, and so is a singlet saddle, pair's complex or molecule with a partly filled d shell, where ωB97X-D3(BJ) finds that lower. Those states were tested for stability only in that functional, from which the others start. The d⁰ molecules of Cr, Ru and Os were tested too, unless a doubt says otherwise, but are taken as open shells only where all four functionals prefer that by 8 kJ/mol or more, since exact exchange favours it. Other singlet molecules are restricted and untested. r²SCAN has no exact exchange, and usually puts barriers too low. Spin–orbit coupling is left out, but for the levels of free O, OH and halogen atoms, which are from separate first-order PBE0 runs in our DFT code.", "CCSD(T)": "On restricted Hartree–Fock orbitals with a frozen core, in def2-TZVPP, plus MP2's change on going to def2-QZVPP. It isn't extrapolated to a complete basis. Transition metals' outer s and p shells, and the d shells of Ga to Br and In to I, are correlated in these valence bases with no counterpoise correction, which overbinds their saddles and complexes (by up to 26 kJ/mol, or 39%, in a few tests in MP2).", "thermal_terms": "Ideal gases at 1 bar, of rigid rotors with unscaled harmonic vibrations, each in one conformer. The entropy of modes under about 100 cm⁻¹ is damped by Grimme's formula. All the methods share these terms.", "rates": "Transition-state theory from the free reactants over each saddle, with Eckart's tunnelling. That is in series with their meeting, as hard spheres 5 Å across, and with the products' parting, by detailed balance with such a meeting (or for a single product, with its falling apart at kT/h). They're forward rates, in the limit of high pressure, with any complex in a steady state. An error of 10 kJ/mol changes one eightfold at 300 °C. The shared entropies' error can be tenfold too, and isn't in the spread."}, "known_errors": ["Against measurements on small molecules, ωB97M-V missed three of our five marks. Its reaction enthalpies are off by 7 kJ/mol on average (8%) in 27 cases with no transition metal, which passed, and by 20 (24%) in 14 with one, which missed. Its 16 rates of abstraction are off threefold on average, which passed. Its 12 other rates are off twentyfold, and their changes between like cases by 106%, which missed. The worst are its only two of transition metals: Ti(NMe2)4 with NH3 is ten million times too slow, for no known reason, and Fe(CO)4 with H2, which changes spin, 20,000 times too fast. Its 20 activation energies are off by 7 kJ/mol (42%), which missed. In that order CCSD(T), which lacks that Ti case, is off by 6%, 16%, elevenfold, eightfold and 21%. Four more cases have no calculated rate. Nearly all the rates are of silanes and germanes, and none is of Mo, W, Ru, Rh or Ir, nor of an exchange between centres, a silylation, an addition to an oxo or a transfer of O.", "In 47 random cases with a rate, most of them small, a separate search from other random starts gave one over ten times higher in 1 (2%), by 300,000 times, and over ten times lower in 2.", "DFT refines only the potential's lowest saddle for a stage, unless that fails. "], "molecules": {"SiH3N(CH3)2": {"spin": "singlet", "reacting_bonds": ["Si–N 1.72 Å, order 1.11"], "charges_e": ["Si +0.34"], "dipole_D": 1.06, "symmetry_number": 1}, "HI": {"spin": "singlet", "reacting_bonds": ["H–I 1.61 Å, order 0.99"], "dipole_D": 0.51, "symmetry_number": 1}, "SiH3I": {"spin": "singlet", "reacting_bonds": ["Si–I 2.42 Å, order 1.14"], "charges_e": ["Si +0.28"], "dipole_D": 1.18, "symmetry_number": 3}, "HN(CH3)2": {"spin": "singlet", "reacting_bonds": ["H–N 1.01 Å, order 0.98"], "dipole_D": 1.07, "symmetry_number": 1}}, "reaction_enthalpy_at_298_K_kJ_mol": {"ωB97M-V": -25.9, "PW6B95-D3(BJ)": -30.9, "PBE0-D3(BJ)": -34.3, "r²SCAN-D4": -30.3, "CCSD(T)": -26.9, "range": "8.4 kJ/mol, 28% of their mean size", "signs": "agree"}, "of_which_zero_point_kJ_mol": 13.6, "reaction_entropy_at_298_K_J_mol_K": 8.5, "ωB97M-V_reaction_free_energy_at_1_bar_kJ_mol": {"100 °C": -29.2, "200 °C": -30.1, "300 °C": -30.8, "400 °C": -31.4}, "paths": [{"whole_spin": "singlet", "tries": 192, "path": "The lowest found. A lower one may exist.", "stages": [{"no_barrier": "On the potential the free reactants can fall together into an intermediate with no barrier. ωB97X-D3(BJ) single points at 18 places on that approach, from +1 to -59 kJ/mol over those molecules in their lowest spins, show none over 4 kJ/mol, though one between two of them wouldn't show, and that functional and basis tend to bind more than ωB97M-V does."}, {"saddle_between": "an intermediate that of the reacting bonds has only the old Si–N and the new H–N and the products' complex, by descents on the potential, whose saddle is like this one", "imaginary_mode_cm-1": "216i", "enthalpy_over_the_free_reactants_at_298_K_kJ_mol": {"ωB97M-V": -19.5, "PW6B95-D3(BJ)": -23.0, "PBE0-D3(BJ)": -32.5, "r²SCAN-D4": -26.2, "CCSD(T)": -19.8, "range": "13.0 kJ/mol, 54% of their mean size", "signs": "agree"}, "of_which_zero_point_kJ_mol": 25.0, "entropy_at_298_K_J_mol_K": -157.8, "parting": ["Si–N 1.98 Å, order 0.66", "H–I 2.56 Å, order 0.08"], "forming": ["Si–I 2.73 Å, order 0.72", "H–N 1.02 Å, order 0.91"], "charge_on_the_first_reactants_atoms_e": 0.2, "structure_Å": "C 0.00 0.00 0.00; H -0.60 0.80 -0.45; H 0.82 -0.28 -0.68; H -0.64 -0.87 0.18; N 0.54 0.47 1.29; C 1.46 -0.51 1.91; H 2.28 -0.75 1.21; H 1.87 -0.07 2.82; H 0.90 -1.42 2.15; Si -0.93 0.91 2.54; H -1.31 0.99 3.98; H -1.36 -0.53 2.30; H -1.80 1.73 1.67; I 0.82 2.89 3.20; H 1.04 1.35 1.17"}], "lowest_complexes_found": [{"what": "an intermediate that of the reacting bonds has only the old Si–N and the new H–N", "enthalpy_over_the_free_reactants_at_298_K_kJ_mol": {"ωB97M-V": -37.1, "PW6B95-D3(BJ)": -34.6, "PBE0-D3(BJ)": -46.9, "r²SCAN-D4": -41.8, "range": "12.3 kJ/mol, 31% of their mean size", "signs": "agree"}, "entropy_at_298_K_J_mol_K": -138.4, "parting": ["Si–N 1.85 Å, order 0.80", "H–I 2.25 Å, order 0.33"], "forming": ["Si–I 3.30 Å, order 0.24", "H–N 1.06 Å, order 0.79"], "charge_on_the_first_reactants_atoms_e": 0.43}]}], "rates": {"°C": [100, 200, 300, 400], "log10_rate_constant_cm3_per_molecule_and_s": {"ωB97M-V": [-11.9, -12.4, -12.6, -12.8], "PW6B95-D3(BJ)": [-11.5, -12.0, -12.3, -12.5], "PBE0-D3(BJ)": [-10.2, -10.9, -11.4, -11.8], "r²SCAN-D4": [-11.0, -11.6, -12.0, -12.3], "CCSD(T)": [-11.9, -12.3, -12.6, -12.8], "range": [1.7, 1.5, 1.2, 1.0]}, "ωB97M-V_log10_chance_per_collision": [-2.5, -2.9, -3.2, -3.4], "ωB97M-V_limited_at_300_°C_by": "a saddle", "ωB97M-V_tunnelling_factor_at_the_highest_saddle": [1.0, 1.0, 1.0, 1.0]}, "doubts": ["Some of these results are doubtful; see the notes after them."], "notes_on_the_results": {"doubts": ["Its highest saddle lies below the free reactants in electronic energy, where transition-state theory overstates the rate."]}, "run_times": ["search over shapes, conformers and spins, with the learned potential OrbMol-v2, 4 runs (2 to 13 atoms): 7 to 25 s each on 4 vCPUs (AMD EPYC, Intel Xeon).", "ωB97X-D3(BJ) relaxations and vibrations, and single points in four functionals, in PySCF, 4 runs (2 to 13 atoms): 11 to 245 s each on 4 vCPUs (AMD EPYC).", "search for a reaction's path, with the learned potential OrbMol-v2, 2 runs (15 atoms): 480 to 896 s each on 16 vCPUs (AMD EPYC).", "ωB97X-D3(BJ) single points along a path, in PySCF (15 atoms): 120 s on 8 vCPUs (Intel Xeon).", "ωB97X-D3(BJ) saddle search and vibrations, and single points in four functionals, in PySCF (15 atoms): 410 s on 8 vCPUs (Intel Xeon).", "ωB97X-D3(BJ) relaxation of a complex, its vibrations, and single points in four functionals, in PySCF (15 atoms): 476 s on 8 vCPUs (Intel Xeon).", "CCSD(T) in a triple-zeta basis, and MP2 in that and a quadruple-zeta one, in PySCF (15 atoms): 1,171 s on 16 vCPUs (AMD EPYC).", "CCSD(T) in a triple-zeta basis, and MP2 in that and a quadruple-zeta one, in PySCF (13 atoms): 349 s on 8 vCPUs (AMD EPYC).", "CCSD(T) in a triple-zeta basis, and MP2 in that and a quadruple-zeta one, in PySCF, 3 runs (2 to 10 atoms): 5 to 91 s each on 4 vCPUs (AMD EPYC)."]}